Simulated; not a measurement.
{"property": "nucleation of a metal on a surface: a small cluster, flat against heaped", "metal": "Rh", "atoms": 3, "substrate": "bare ZrN(100)", "series": ["Rh clusters on bare ZrN(100), by the number of atoms", "Clusters of 3 atoms on bare ZrN(100), by the metal", "Clusters of 3 Rh atoms, by the substrate"], "slab": "The slab was cut from the bulk crystal, with 4 atomic layers. The lowest 2 are held at the bulk's places. Its cell has 104 atoms. ", "method": "Plane-wave PAW DFT, with a dipole correction, a 3×3 k-mesh and 0.15 eV of Gaussian smearing, from which the energies are extrapolated to none. r²SCAN+rVV10 (cutoff 510 eV) chose the structures. RPBE (510 eV) and PBEsol (510 eV) relaxed those again wherever they give a value, with no wider search. All are on r²SCAN+rVV10's lattice. In the DFT code each final energy had a search for lower electronic states with collinear spins, which doesn't try every magnetic order. There is no spin–orbit, zero-point or thermal term, and no vibrations were calculated. The free atom is in each method's lowest state, which needn't be the real atom's.", "search": "The learned potentials PET-MAD-S v1.6.0 and PET-OMat-S v1.0.0 (with D3) and a third one relaxed 370 random, grown and altered starts, and any that split or came within 4.3 Å of its periodic image was dropped. r²SCAN+rVV10 at 450 eV on a 2×2 k-mesh shifted off Γ began to relax 12 of their low structures, and went on with 3, of which 2 had the full settings. A potential also chose some of the relaxations' steps, but every structure here ends on DFT's own forces (at most 0.06 eV/Å, or 0.08 in the other relaxed methods).", "definitions": "A cluster is heaped if an atom sits on top of others, or stands over 1.2 Å above one and clearly further from the slab, so an upright one counts. Any other is called flat, and can be tilted, puckered or even three-dimensional. Either may be a saddle. One under which a bond of the slab has parted counts apart, as reacted. Reactions, alloying and defects weren't searched for. But for their difference, the energies are of the lower of flat and heaped, and a positive binding is a gain.", "known_errors": "This method missed our own marks against measurements. In r²SCAN+rVV10, dimers' binding on metals had a median error of 47% (0.09 eV; always guessing the measured median gives 34%), too strong in 6 of 14, with the right sign in 10 of 11 changes over 0.1 eV. Lone atoms' binding, nearly all on metals, had a median error of 26% (0.53 eV; always guessing the measured median gives 15%), too strong in 21 of 26, with the right sign in 48 of 62 changes over 0.1 eV. Whether the flat cluster of six is the lower gave the observed wetting in 50 of 59 pairs, and wrongly said 'wets' in 9 and 'does not wet' in 0, while guessing that metals alone are wetted gets 50. No nitride, silica or passivated face was among these. A search of twice the effort from another seed, on 25 random pairs of this sort, ended over 0.1 eV lower for 8 of 129 structures and as much higher for 1 (by at most 1.2 eV, or 11% of that one's binding against free atoms). It found 6 forms that the first hadn't, and missed 3. With a denser mesh (and a metal one layer thicker) or a wider sheet, the binding per atom of 12 clusters of four against free atoms moved by at most 0.09 eV (2%). Heaped less flat moved by at most 0.11 eV (10% of its mean size), but for one case whose new search missed the lowest heap, by 2.0 eV.", "doubts": ["Some of these results are doubtful; see the notes after them."], "energies_eV": {"heaped less flat, for the whole cluster (positive if flat is lower)": {"r²SCAN+rVV10": 0.9, "RPBE": 0.53, "PBEsol": 0.89}, "binding per atom, against lone adatoms": {"r²SCAN+rVV10": 0.36, "RPBE": 0.27, "PBEsol": 0.4}, "binding of the last atom, against a lone adatom": {"r²SCAN+rVV10": 0.47, "RPBE": 0.37, "PBEsol": 0.55}, "energy per atom over the bulk metal": {"r²SCAN+rVV10": 0.87, "RPBE": 0.78, "PBEsol": 1.04}, "binding per atom, against free atoms": {"r²SCAN+rVV10": 4.92, "RPBE": 4.21, "PBEsol": 5.63}}, "agreement_on_the_sign": {"heaped less flat, for the whole cluster (positive if flat is lower)": "all 3 methods agree", "binding per atom, against lone adatoms": "all 3 methods agree"}, "structures_in_r²SCAN+rVV10": {"surface_cell_ang": [[11.67, 0.0], [0.0, 11.67]], "flat": {"shape": "a line", "raised_atoms": 0, "distances_between_neighbours_ang": [2.77, 2.77], "each_atom's_nearest_in_the_slab_ang": ["N 1.99", "N 1.99", "N 1.99"], "heights_over_the_clean_slab's_highest_atom_but_H_ang": [1.71, 1.74, 1.71], "largest_move_of_a_slab_atom_but_H_ang": 0.24, "bader_charge_e": -1.78, "atoms'_Hirshfeld_moments_muB": [-0.2, -0.5, -0.2], "moment_of_the_cell_muB": -0.5, "work_function_eV": 3.36, "binding_within_the_cluster_lifted_off_and_frozen_eV": 3.07, "binding_of_that_frozen_cluster_to_the_slab_eV": 11.68, "distance_to_its_periodic_image_ang": 7.7, "atoms_from_its_middle_ang": ["Rh 1.54 2.31 -0.01", "Rh 0.00 0.00 0.02", "Rh -1.54 -2.31 -0.01"], "nearest_slab_atoms_ang": ["N 0.00 0.00 -1.97", "N -1.83 -2.74 -1.93", "N 1.83 2.74 -1.93", "Zr 0.49 -2.26 -1.72", "Zr -0.49 2.26 -1.72", "Zr -2.28 -0.42 -1.72", "Zr 2.28 0.42 -1.72", "Zr 1.37 4.96 -1.80", "Zr -1.37 -4.96 -1.80", "Zr 4.06 3.16 -1.81", "Zr -4.06 -3.16 -1.81"]}, "heaped": {"shape": "planar", "raised_atoms": 1, "distances_between_neighbours_ang": [2.45, 2.45, 2.78], "each_atom's_nearest_in_the_slab_ang": ["N 2.01", "Zr 4.03", "N 2.01"], "heights_over_the_clean_slab's_highest_atom_but_H_ang": [1.72, 3.74, 1.72], "largest_move_of_a_slab_atom_but_H_ang": 0.28, "bader_charge_e": -1.54, "atoms'_Hirshfeld_moments_muB": [0.1, 1.2, 0.1], "moment_of_the_cell_muB": 1.1, "work_function_eV": 3.3, "binding_within_the_cluster_lifted_off_and_frozen_eV": 5.34, "binding_of_that_frozen_cluster_to_the_slab_eV": 8.51, "distance_to_its_periodic_image_ang": 9.5, "atoms_from_its_middle_ang": ["Rh 0.75 1.17 -0.67", "Rh 0.03 -0.02 1.35", "Rh -0.79 -1.15 -0.67"], "nearest_slab_atoms_ang": ["N -0.95 -1.37 -2.66", "N 0.89 1.41 -2.66", "Zr 1.34 -0.89 -2.37", "Zr -1.39 0.93 -2.37", "Zr -0.49 -3.57 -2.42", "Zr 3.11 1.82 -2.42", "Zr 0.43 3.61 -2.42", "Zr -3.16 -1.78 -2.42"]}}, "lone_adatom": {"binding_against_the_free_atom_eV": {"r²SCAN+rVV10": 4.56, "RPBE": 3.94, "PBEsol": 5.23}, "in_r²SCAN+rVV10": {"each_atom's_nearest_in_the_slab_ang": ["N 1.95"], "heights_over_the_clean_slab's_highest_atom_but_H_ang": [1.69], "largest_move_of_a_slab_atom_but_H_ang": 0.25, "bader_charge_e": -0.73, "atoms'_Hirshfeld_moments_muB": [0.0], "moment_of_the_cell_muB": 0.0, "work_function_eV": 2.6}}, "free_atom's_unpaired_electrons": {"r²SCAN+rVV10": 3.0, "RPBE": 3.0, "PBEsol": 3.0}, "bulk_metal_cohesive_energy_eV": {"r²SCAN+rVV10": 5.79, "RPBE": 4.99, "PBEsol": 6.67}, "clean_slab_in_r²SCAN+rVV10": {"work_function_eV": 2.29}, "other_runs": "Those of the lone adatom, the clean slab and the other references are in this pair's record of two atoms, and each smaller cluster's in its own.", "notes_on_the_results": {"doubts": ["The program questioned the state or energy of the heaped cluster of 2 in r²SCAN+rVV10 (density_in_vacuum), the heaped cluster of 2 in RPBE (density_in_vacuum), the heaped cluster in r²SCAN+rVV10 (density_in_vacuum) and the heaped cluster in RPBE (density_in_vacuum)."]}, "run_times": ["relaxations with a learned potential, and not DFT, 4 runs (107 atoms): 1 to 12 s each on one shared H100.", "search for a cluster's structures on the learned potential PET-MAD-S v1.6.0 (107 atoms): 388 s on 8 vCPUs (Intel Xeon).", "search for a cluster's structures on the learned potential PET-OMat-S v1.0.0 (107 atoms): 283 s on 8 vCPUs (Intel Xeon).", "r²SCAN+rVV10 points of a first look at a cluster, in the DFT code, 6 runs (107 atoms): 153 to 408 s each on 16 vCPUs (AMD EPYC, Intel Xeon).", "r²SCAN+rVV10 points of a first look at a cluster (first steps chosen on PET-MAD-S v1.6.0, corrected to them), in the DFT code, 3 runs (107 atoms): 142 to 312 s each on 16 vCPUs (AMD EPYC, Intel Xeon).", "r²SCAN+rVV10 points of a first look at a cluster (first steps chosen on PET-OMat-S v1.0.0, corrected to them), in the DFT code, 3 runs (107 atoms): 174 to 414 s each on 16 vCPUs (AMD EPYC, Intel Xeon).", "r²SCAN+rVV10 points that relax a cluster, with the search for lower states (first steps chosen on PET-MAD-S v1.6.0, corrected to them), in the DFT code (107 atoms): 1,144 s on 32 vCPUs (AMD EPYC).", "r²SCAN+rVV10 points that relax a cluster, with the search for lower states, in the DFT code (107 atoms): 1,167 s on 32 vCPUs (AMD EPYC).", "RPBE points that relax a cluster, with the search for lower states (first steps chosen on PET-MAD-S v1.6.0, corrected to them), in the DFT code (107 atoms): 686 s on 32 vCPUs (AMD EPYC).", "PBEsol points that relax a cluster, with the search for lower states (first steps chosen on PET-MAD-S v1.6.0, corrected to them), in the DFT code (107 atoms): 813 s on 32 vCPUs (AMD EPYC).", "r²SCAN+rVV10 single points of a cluster lifted off its slab, with the search for lower states, in the DFT code, 2 runs (3 atoms): 412 to 678 s each on 8 vCPUs (AMD EPYC, Intel Xeon).", "RPBE points that relax a cluster, with the search for lower states, in the DFT code (107 atoms): 487 s on 32 vCPUs (AMD EPYC).", "PBEsol points that relax a cluster, with the search for lower states, in the DFT code (107 atoms): 770 s on 32 vCPUs (AMD EPYC)."]}